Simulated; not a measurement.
{"title": "Electromigration barriers: the Si antisite with a vacancy in Ta2Si", "crystal": {"formula": "Ta2Si", "structure": "CuAl2 type", "space group": "I4/mcm (140)", "r²SCAN conventional cell's edges in Å, and its angles": [6.166, 6.166, 5.051, 90.0, 90.0, 90.0]}, "method": "Plane-wave PAW DFT in our DFT code, in a periodic cell of 96 sites, at the perfect crystal's lattice at 0 K, with no spin–orbit coupling or zero-point energy. The learned potential PET-MAD proposed the starting structures, and gives none of the values. Structures and vibrations are r²SCAN's, without spin, with 0.25 eV of Gaussian smearing and k-points about 0.25 Å⁻¹ apart. Energies are single points on an interpolated mesh that is three times as fine, extrapolated from 0.15 eV of smearing to none, each with a search for lower electronic and magnetic states at 0.36 Å⁻¹. PBEsol and RPBE take those structures, scaled to their own volumes of the crystal. The smooth cutoff's middle is 360 eV in r²SCAN and 360 eV in the others. Each energy is corrected to zero pressure, by r²SCAN's stress and bulk modulus. The vibrations of the saddle of hop 5 and the saddle of hop 7 were run separately, in 33 minutes on an H100, and aren't among its listed runs.", "lab_check": "This method missed its lab check. The main method differed from the measured values of 12 energies of vacancies' formation and migration by 12% on average; 5 elements' activation energies of self-diffusion by 3% on average; 5 elements' diffusion coefficients at high temperatures by a factor of 6.9 on average (all too low); 7 tracers' activation energies in compounds by 27% on average (5 too high); and 4 tracers' diffusion coefficients in compounds by a factor of 110 on average (all too low). Those are in Al, Co, Cu, Mo, MoSi2, Ni2Si, Ni3Al, NiAl, TiAl and W, and we found no firm value for Ru, Rh or Ir. Only the compounds' tracers were outside our limits. Compounds were taken as exactly stoichiometric, though a slight excess of one element can move their energies by more than these misses.", "our_tests": "In r²SCAN, in five or six crystals of high symmetry, cells of over twice the size moved 24 single defects' formation energies by 2% on average (0.13 eV at most), and 10 vacancies' barriers by 2% (0.08 eV). One of those cells' 9 searches for an interstitial missed its lowest form, by 0.2 eV. Denser k-points moved such energies by under 1% on average, and prefactors by up to threefold. A second search, on another potential, repeated 20 of 20 defects' barriers, and VASP's single points differed on 13 by under 1% on average (0.04 eV at most). A search can still miss a lower form or route. ", "about": "As this defect travels it carries 1 Si atom with it and 2 Ta atoms the other way. A migration barrier is the highest saddle of the lowest route found on which the defect advances without end, over the lowest form that has the same atoms, which needn't lie on that route. How much it carries depends on its number too, so the activation energy adds its formation energy, with atoms taken from or given to the bulk. That is an effective energy at 300 °C, with the chemical potentials that the bulk's single defects set at the exact composition. Rates are from classical harmonic transition-state theory, with the forms in equilibrium with each other, and are poor for barriers under about 0.15 eV. All methods use r²SCAN's vibrations of all the free atoms, in which any mode under 1.0 THz counts as that, but for a saddle's unstable one. Diffusion is that of a walk on the listed hops. A hop with no prefactor of its own takes that of r²SCAN's limiting one, and a form with no vibrations of its own takes the entropy of r²SCAN's lowest. The walk's count of parallel paths can be threefold off. The temperatures stand for a working chip, an accelerated test and the hottest step in making its wiring, at zero pressure. The current's force isn't calculated here. Lengths are in Å, volumes in Å³, charges in e and moments in μB. Bader charges are rough, and are left out where the program found their basins unstable.", "search": {"about": "The potential tried hops of near atoms of either element into an empty site, and of two in a chain where one alone fell back. The defect had to stay within about 5 Å across, with at most three further misplaced atoms or empty sites. It sought no saddle over 7 eV. r²SCAN screened the likely hops by single points, and refined the lowest routes by climbing-image elastic bands.", "on the potential": {"forms": 154, "elastic bands": 469}, "in r²SCAN": {"single points": 27, "relaxations": 7, "elastic bands": 7}}, "effective formation energy of its lowest form, eV": {"r²SCAN": 4.72, "PBEsol": 4.61, "RPBE": 4.16, "spread": "0.56 eV, or 13% of their mean size"}, "binding energy of form 1 against its parts far apart (Ta vacancy and Si on Ta's site), in eV, positive if bound": {"r²SCAN": 0.74, "PBEsol": 0.7, "RPBE": 0.74}, "supercell": [[0.0, 12.332, 0.0], [-12.332, 0.0, 0.0], [-6.166, 6.166, 10.1026]], "perfect crystal, in r²SCAN": {"Si": {"mean Bader charge": -1.37, "mean Bader volume": 16.1}, "Ta": {"mean Bader charge": 0.68, "mean Bader volume": 16.0}}, "forms, with energies over each method's lowest": [{"form": 1, "energy, eV": {"r²SCAN": 0.0, "PBEsol": 0.0, "RPBE": 0.0}, "in r²SCAN": {"parts": [{"part": "Ta vacancy", "neighbours": {"Si": "1 at 1.43, 4 at 2.59", "Ta": "2 at 2.89, 4 at 3.16, 2 at 3.28, 2 at 3.32"}, "neighbours in the perfect cell": {"Si": "4 at 2.63", "Ta": "1 at 2.85, 2 at 2.94, 4 at 3.23, 4 at 3.26"}, "neighbours' mean Bader charges": {"Si": -1.01, "Ta": 0.68}}, {"part": "Si on Ta's site", "neighbours": {"Ta": "4 at 2.82, 2 at 3.00", "Si": "8 at 3.30"}, "Bader charge": -0.27, "Bader volume": 19.2}], "the parts' distances from each other, from an antisite's lattice site": [2.85], "other atoms far off any site, with that distance": [["Si", 1.43]], "structure": {"elements, in order": "Si33Ta62", "positions": [[-6.1574, 12.3343, 3.7693], [-6.1437, 12.3486, 1.2383], [-12.3403, 12.3296, 3.7693], [-12.3545, 12.315, 1.2384], [-9.2471, 15.424, 6.3332], [-9.2486, 3.083, 3.7964], [-6.1655, 6.1653, 3.7962], [-6.1635, 6.161, 1.2666], [-15.4155, 15.4151, 6.3062], [-3.0851, 3.074, 3.7692], [-12.3324, 6.1668, 3.7963], [-12.3344, 6.1708, 1.2668], [-12.3095, 6.1827, 8.8643], [-12.3234, 6.1684, 6.3333], [-9.251, 9.2401, 6.3333], [-9.2495, 9.2491, 3.7963], [-6.1884, 6.1491, 8.8642], [-6.1744, 6.1636, 6.3331], [-15.4146, 9.249, 6.3061], [-3.0811, 9.2581, 3.7692], [-9.2445, 3.0809, 1.2668], [-15.4104, 9.2469, 8.8358], [-12.3295, 12.3271, 8.8358], [-12.3315, 12.3313, 6.3063], [-3.0996, 3.0599, 1.2384], [-9.2655, 9.226, 8.8642], [-6.1684, 12.337, 8.8358], [-6.1665, 12.3327, 6.3063], [-9.2534, 9.2511, 1.2668], [-15.4195, 15.4171, 8.8358], [-3.0665, 9.2719, 1.2382], [-9.2326, 15.438, 8.8644], [-3.0823, 0.0008, -0.0002], [-4.0748, 11.3407, 2.4429], [-5.1485, 2.0653, 2.469], [-5.1697, 4.1037, -0.0003], [-10.2636, 0.9958, 0.0], [-10.2521, 11.3403, 2.5263], [-11.3194, 2.0751, 2.5246], [-11.3087, 4.1066, -0.0002], [-7.1606, 4.0775, 2.5434], [-7.173, 14.4084, 5.0513], [-8.2406, 5.1579, 5.0737], [-8.2428, 7.1717, 2.5384], [-4.0785, 7.1805, -0.0001], [-4.0743, 5.1622, 2.5262], [-5.1583, 8.2363, 2.5244], [-5.2023, 10.2128, 0.0001], [-13.3396, 4.0956, 2.5245], [-13.3381, 14.4087, 5.0309], [-14.4068, 5.1577, 5.0512], [-2.0918, 7.1697, 2.5262], [-10.2532, 7.1701, -0.0001], [-10.255, 5.1604, 2.5385], [-11.3373, 8.2545, 2.5434], [-11.3107, 10.2449, 0.0], [-10.2572, 7.1743, 5.0738], [-10.2408, 5.1746, 7.6595], [-11.3145, 8.2315, 7.6337], [-11.325, 10.2557, 5.0514], [-7.1785, 10.2566, 2.5247], [-7.1721, 8.2426, 5.0715], [-8.2408, 11.3238, 5.0513], [-8.2458, 13.3238, 2.5264], [-4.091, 7.1742, 5.0512], [-16.4181, 5.1742, 7.5763], [-5.1533, 8.2413, 7.578], [-5.1599, 10.2554, 5.0308], [-13.3498, 10.2665, 2.4689], [-13.339, 8.2424, 5.0512], [-14.4068, 11.324, 5.0288], [-2.091, 13.3233, 2.4434], [-13.3267, 10.2436, 7.5589], [-7.1872, 2.087, -0.0001], [-8.2448, 5.1618, 0.0], [-14.409, 13.3377, 7.564], [-10.2569, 13.3403, 5.0514], [-10.2403, 11.3284, 7.5763], [-11.3244, 14.4023, 7.5781], [-11.326, 4.0895, 5.0715], [-7.1735, 10.2617, 7.5781], [-0.9637, 2.1189, 0.0002], [-2.0873, 5.1512, -0.0001], [-8.2577, 13.3359, 7.5764], [-4.0912, 13.3402, 5.0288], [-16.421, 11.3263, 7.5639], [-5.1713, 14.4206, 7.5591], [-5.1591, 4.0897, 5.0513], [-13.3446, 16.4226, 7.5779], [-7.189, 8.2256, -0.0001], [-8.2347, 11.3363, -0.0001], [-14.4118, 7.1579, 7.5761], [-7.1838, 16.4325, 7.6334], [-0.9963, 8.228, 0.0002], [-8.257, 7.1574, 7.659]]}}}, {"form": 2, "energy, eV": {"r²SCAN": 0.3, "PBEsol": 0.32, "RPBE": 0.35}, "in r²SCAN": {"parts": ["Ta vacancy", "Si on Ta's site"], "the parts' distances from each other, from an antisite's lattice site": [3.26]}}, {"form": 3, "energy, eV": {"r²SCAN": 0.38, "PBEsol": 0.39, "RPBE": 0.43}, "in r²SCAN": {"parts": ["Ta vacancy", "Si on Ta's site"], "the parts' distances from each other, from an antisite's lattice site": [3.26]}}, {"form": 4, "energy, eV": {"r²SCAN": 0.54, "PBEsol": 0.53, "RPBE": 0.56}, "in r²SCAN": {"parts": ["Ta vacancy", "Si on Ta's site"], "the parts' distances from each other, from an antisite's lattice site": [3.23]}}, {"form": 5, "energy, eV": {"r²SCAN": 0.55, "PBEsol": 0.54, "RPBE": 0.57}, "in r²SCAN": {"parts": ["Ta vacancy", "Si on Ta's site"], "the parts' distances from each other, from an antisite's lattice site": [4.86]}}, {"form": 6, "energy, eV": {"r²SCAN": 0.59, "PBEsol": 0.6, "RPBE": 0.62}, "in r²SCAN": {"parts": ["Ta vacancy", "Si on Ta's site"], "the parts' distances from each other, from an antisite's lattice site": [2.94]}}, {"form": 7, "energy, eV": {"r²SCAN": 1.4, "PBEsol": 1.18, "RPBE": 1.27}, "in r²SCAN": {"parts": ["Si vacancy", "Si on Ta's site", "Si on Ta's site"], "the parts' distances from each other, from an antisite's lattice site": [2.63, 2.63, 4.86], "other atoms far off any site, with that distance": [["Si", 0.73], ["Si", 0.72]]}}], "hops, with energies likewise": [{"hop": 1, "from form": 4, "to form": 4, "moves": ["Si goes 2.96 Å along about ⟨01-2⟩, from Ta's site to Ta's site"], "saddle, eV": {"r²SCAN": 0.64, "PBEsol": 0.74, "RPBE": 0.63}}, {"hop": 2, "from form": 6, "to form": 6, "moves": ["Si goes 3.48 Å, from Ta's site to Ta's site"], "saddle, eV": {"r²SCAN": 0.99, "PBEsol": 1.07, "RPBE": 0.99}}, {"hop": 3, "from form": 5, "to form": 7, "moves": ["Si goes 1.85 Å, from Si's site to Ta's site"], "saddle, eV": {"r²SCAN": 1.49, "PBEsol": 1.31, "RPBE": 1.35}}, {"hop": 4, "from form": 3, "to form": 4, "moves": ["Ta goes 2.9 Å, from Ta's site to Ta's site"], "saddle, eV": {"r²SCAN": 3.36, "PBEsol": 3.28, "RPBE": 3.18}, "r²SCAN Vineyard prefactor from form 1, THz": 26.0}, {"hop": 5, "from form": 2, "to form": 5, "moves": ["Ta goes 2.84 Å, from Ta's site to Ta's site"], "saddle, eV": {"r²SCAN": 3.41, "PBEsol": 3.33, "RPBE": 3.2}, "r²SCAN Vineyard prefactor from form 1, THz": 23.0}, {"hop": 6, "from form": 4, "to form": 6, "moves": ["Ta goes 3.32 Å, from Ta's site to Ta's site"], "saddle, eV": {"r²SCAN": 3.75, "PBEsol": 3.71, "RPBE": 3.54}, "r²SCAN Vineyard prefactor from form 1, THz": 4.4}, {"hop": 7, "from form": 4, "to form": 1, "moves": ["Ta goes 3.16 Å, from Ta's site to Ta's site", "Si goes 1.23 Å, from Ta's site to off the sites"], "saddle, eV": {"r²SCAN": 3.78, "PBEsol": 3.7, "RPBE": 3.54}, "r²SCAN Vineyard prefactor from form 1, THz": 13.0}], "directions": {"in the basal plane": {"the hops in one period of r²SCAN's route, each in some orientation and sense": [6, 2, 6, 1, 6, 2, 6, 1], "limiting hop": {"r²SCAN": 6, "PBEsol": 6, "RPBE": 6}, "migration barrier, eV": {"r²SCAN": 3.75, "PBEsol": 3.71, "RPBE": 3.54, "spread": "0.22 eV, or 6% of their mean size"}, "form 1 isn't on this route, whose barrier from its own lowest form is, in eV": {"r²SCAN": 3.21, "PBEsol": 3.18, "RPBE": 2.97}, "activation energy, with its formation, eV": {"r²SCAN": 8.48, "PBEsol": 8.32, "RPBE": 7.7, "spread": "0.78 eV, or 10% of their mean size"}, "r²SCAN migration volume": 4.8, "rates": {"r²SCAN unstable mode, i THz": 1.7, "r²SCAN Vineyard prefactor from form 1, in the fixed cell, THz": 4.4, "prefactor with thermal expansion, as used, THz": 20.0, "log10 of the passages over one such saddle each way, per second, over the number of defects in the lowest form": {"100 °C": {"r²SCAN": -37.4, "PBEsol": -36.8, "RPBE": -34.5, "spread": 2.9}, "300 °C": {"r²SCAN": -19.7, "PBEsol": -19.3, "RPBE": -17.8, "spread": 1.9}, "400 °C": {"r²SCAN": -14.8, "PBEsol": -14.5, "RPBE": -13.2, "spread": 1.6}}}, "log10 of the defect's own diffusion coefficient at 300 °C, in cm²/s": {"r²SCAN": -34.5, "PBEsol": -34.1, "RPBE": -32.6}, "limiting saddle, in r²SCAN": {"moving atoms": [{"element": "Ta", "off the straight line": 0.57, "neighbours": {"Si": "1 at 2.39, 1 at 2.58, 1 at 2.65, 1 at 2.76", "Ta": "1 at 2.54, 1 at 3.07"}, "Bader charge": 0.59, "Bader volume": 18.6}], "structure": {"elements, in order": "Si33Ta62", "positions": [[-6.1984, 12.4082, 3.7718], [-6.4135, 12.2949, 1.1688], [-12.2432, 12.3141, 3.8504], [-12.2791, 12.3288, 1.2555], [-9.2493, 15.44, 6.3416], [-9.2206, 3.1026, 3.7986], [-6.1412, 6.145, 3.7874], [-6.1355, 6.144, 1.2718], [-15.4327, 15.3955, 6.3112], [-3.1567, 3.0373, 3.7837], [-12.3543, 6.1596, 3.7892], [-12.3639, 6.1527, 1.2853], [-12.4315, 6.1272, 8.8004], [-12.3583, 6.1607, 6.3106], [-9.2432, 9.2327, 6.3286], [-9.2406, 9.2241, 3.8011], [-6.1692, 6.1834, 8.8598], [-6.1628, 6.1643, 6.3173], [-15.429, 9.2847, 6.2902], [-3.0854, 9.3403, 3.7702], [-9.2269, 3.0977, 1.2707], [-15.4322, 9.278, 8.8292], [-12.3131, 12.3243, 8.8637], [-12.304, 12.341, 6.3398], [-3.171, 2.9463, 1.3182], [-9.2367, 9.2231, 8.8592], [-6.191, 12.3248, 8.8571], [-6.1949, 12.332, 6.3097], [-9.2378, 9.2175, 1.2726], [-15.4333, 15.3612, 8.8257], [-3.1046, 9.362, 1.3184], [-9.2515, 15.4658, 8.8926], [-4.0584, 0.757, -0.5331], [-4.2527, 0.5128, 2.0294], [-5.1672, 4.0848, 0.0053], [-10.2432, 1.0354, -0.0063], [-10.2279, 11.2976, 2.5332], [-11.3043, 2.0966, 2.5484], [-11.3125, 4.1003, 0.0186], [-7.052, 3.9709, 2.5259], [-7.189, 14.4311, 5.0889], [-8.2218, 5.1617, 5.0447], [-8.218, 7.15, 2.5377], [-4.0448, 7.1966, 0.0333], [-4.0291, 5.1707, 2.5308], [-5.1751, 8.2332, 2.5298], [-5.1691, 10.288, 0.0632], [-13.3913, 4.0626, 2.5491], [-13.3137, 14.4502, 5.0969], [-14.4194, 5.1482, 5.0637], [-2.114, 7.2143, 2.5366], [-10.2758, 7.148, 0.0134], [-10.2534, 5.1747, 2.541], [-11.3177, 8.2287, 2.5359], [-11.3243, 10.2353, 0.0025], [-10.2657, 7.1567, 5.078], [-10.3074, 5.1432, 7.5803], [-11.3261, 8.2274, 7.5962], [-11.3196, 10.2362, 5.0816], [-7.1727, 10.2602, 2.5469], [-7.1419, 8.2563, 5.0687], [-8.2596, 11.3111, 5.069], [-8.323, 13.3366, 2.5435], [-4.0678, 7.1936, 5.0377], [-16.4373, 5.1397, 7.5783], [-5.1603, 8.2469, 7.5559], [-5.1571, 10.3074, 4.9767], [-13.2674, 10.2613, 2.5423], [-13.348, 8.2414, 5.0551], [-14.4035, 11.3855, 5.0418], [-1.8371, 13.381, 2.6187], [-13.3475, 10.2604, 7.5639], [-7.2179, 2.0935, -0.0407], [-8.2273, 5.1654, 0.0292], [-14.4015, 13.3087, 7.5845], [-10.2146, 13.3604, 5.0859], [-10.238, 11.3076, 7.6135], [-11.3143, 14.4107, 7.6253], [-11.3111, 4.092, 5.0505], [-7.1683, 10.2519, 7.5744], [-0.9359, 2.131, 0.0256], [-2.0965, 5.1126, 0.0248], [-8.2597, 13.3597, 7.6074], [-4.1291, 13.3466, 5.0523], [-16.4516, 11.3326, 7.5633], [-5.1841, 14.3971, 7.582], [-5.1705, 4.086, 5.0656], [-13.3606, 16.3867, 7.5611], [-7.1616, 8.2413, -0.0091], [-8.3507, 11.2766, -0.0634], [-14.4565, 7.1838, 7.5511], [-7.1866, 16.444, 7.6258], [-1.0262, 8.2405, 0.024], [-2.1518, 11.4463, 0.0914], [-8.2453, 7.1673, 7.5974]]}}}, "along c": {"the hops in one period of r²SCAN's route, each in some orientation and sense": [4, 1, 4, 4, 1, 4], "limiting hop": {"r²SCAN": 4, "PBEsol": 4, "RPBE": 4}, "migration barrier, eV": {"r²SCAN": 3.36, "PBEsol": 3.28, "RPBE": 3.18, "spread": "0.18 eV, or 5% of their mean size"}, "form 1 isn't on this route, whose barrier from its own lowest form is, in eV": {"r²SCAN": 2.98, "PBEsol": 2.89, "RPBE": 2.75}, "activation energy, with its formation, eV": {"r²SCAN": 8.08, "PBEsol": 7.9, "RPBE": 7.34, "spread": "0.74 eV, or 10% of their mean size"}, "r²SCAN migration volume": 0.7, "rates": {"r²SCAN unstable mode, i THz": 2.2, "r²SCAN Vineyard prefactor from form 1, in the fixed cell, THz": 26.0, "prefactor with thermal expansion, as used, THz": 33.0, "log10 of the passages over one such saddle each way, per second, over the number of defects in the lowest form": {"100 °C": {"r²SCAN": -31.8, "PBEsol": -30.8, "RPBE": -29.4, "spread": 2.4}, "300 °C": {"r²SCAN": -16.0, "PBEsol": -15.4, "RPBE": -14.4, "spread": 1.6}, "400 °C": {"r²SCAN": -11.6, "PBEsol": -11.1, "RPBE": -10.3, "spread": 1.3}}}, "log10 of the defect's own diffusion coefficient at 300 °C, in cm²/s": {"r²SCAN": -30.7, "PBEsol": -30.1, "RPBE": -29.1}, "limiting saddle, in r²SCAN": {"moving atoms": [{"element": "Ta", "off the straight line": 0.29, "neighbours": {"Si": "1 at 2.40, 1 at 2.47, 1 at 2.73, 1 at 3.04", "Ta": "1 at 2.81, 1 at 3.07"}, "Bader charge": 0.71, "Bader volume": 18.7}], "structure": {"elements, in order": "Si33Ta62", "positions": [[-6.1235, 12.3464, 3.7215], [-6.4543, 12.5045, 1.2961], [-12.3678, 12.3292, 3.789], [-12.3419, 12.3224, 1.2734], [-9.2621, 15.4383, 6.3533], [-9.2856, 3.1257, 3.8237], [-6.161, 6.1639, 3.7869], [-6.1576, 6.1541, 1.2615], [-15.4076, 15.3949, 6.3074], [-3.0879, 3.0519, 3.7663], [-12.3158, 6.1659, 3.8247], [-12.3349, 6.1696, 1.2639], [-12.3223, 6.1114, 8.9606], [-12.327, 6.1782, 6.3687], [-9.2563, 9.2568, 6.3242], [-9.2449, 9.2419, 3.7984], [-6.1495, 6.1569, 8.8241], [-6.1551, 6.1481, 6.3076], [-15.4299, 9.2426, 6.2974], [-3.0703, 9.2945, 3.7578], [-9.2771, 3.0995, 1.2831], [-15.452, 9.2686, 8.8175], [-12.3369, 12.3229, 8.8548], [-12.3493, 12.3346, 6.3186], [-3.0365, 3.0573, 1.2568], [-9.1941, 9.2744, 8.8169], [-6.1598, 12.3215, 8.8217], [-6.1687, 12.3393, 6.2721], [-9.2344, 9.2373, 1.2641], [-15.3911, 15.3983, 8.8425], [-2.9901, 9.1271, 1.2748], [-9.3203, 15.4099, 8.893], [-3.784, 0.9292, -0.217], [-4.5692, 11.0211, 1.1256], [-5.1153, 2.0507, 2.3971], [-5.1456, 4.0476, 0.0057], [-10.2696, 1.0296, 0.0029], [-10.2871, 11.3093, 2.5363], [-11.3545, 2.0799, 2.5395], [-11.3313, 4.1004, 0.0038], [-7.1716, 4.065, 2.5473], [-7.1977, 14.4223, 5.0444], [-8.2439, 5.1763, 5.0747], [-8.2213, 7.1794, 2.5122], [-4.0656, 7.1013, 0.0014], [-4.0708, 5.1425, 2.5236], [-5.1467, 8.2256, 2.5096], [-13.3337, 4.1014, 2.547], [-13.3481, 14.4027, 5.0264], [-14.3996, 5.1446, 5.0733], [-2.0575, 7.1422, 2.5768], [-10.249, 7.163, -0.0064], [-10.2635, 5.1776, 2.5359], [-11.3136, 8.2273, 2.533], [-11.3104, 10.2287, -0.0041], [-10.2557, 7.1783, 5.0991], [-10.2823, 5.1594, 7.6949], [-11.2935, 8.1989, 7.6966], [-11.3392, 10.2488, 5.0645], [-7.2026, 10.2745, 2.5146], [-7.15, 8.2608, 5.0645], [-8.2549, 11.3542, 5.0395], [-8.3618, 13.364, 2.6173], [-4.0662, 7.167, 5.036], [-16.4121, 5.1431, 7.5747], [-5.17, 8.2387, 7.5525], [-5.1304, 10.2883, 4.9614], [-13.2864, 10.2285, 2.5266], [-13.3369, 8.2322, 5.0809], [-14.4252, 11.3272, 5.0552], [-2.2278, 13.1998, 2.4835], [-13.3364, 10.2377, 7.5599], [-7.265, 2.1457, -0.0311], [-8.2517, 5.156, 0.0021], [-14.4062, 13.3318, 7.5935], [-10.2773, 13.3607, 5.0783], [-10.2582, 11.3376, 7.5847], [-11.3433, 14.3972, 7.5944], [-11.333, 4.1056, 5.1042], [-7.1519, 10.2662, 7.5367], [-0.9808, 2.0501, 0.02], [-2.068, 5.1394, -0.0014], [-8.2309, 13.3395, 7.5621], [-4.0934, 13.3342, 5.0174], [-16.4359, 11.3247, 7.5364], [-5.1433, 14.3946, 7.5626], [-5.1545, 4.0743, 5.0266], [-13.3371, 16.4225, 7.5937], [-7.0499, 8.3399, 0.0107], [-8.3315, 11.3311, -0.0019], [-14.416, 7.1715, 7.587], [-7.1659, 16.3794, 7.5894], [-0.9931, 8.2256, -0.0426], [-2.0178, 11.2944, -0.0165], [-8.2517, 7.1576, 7.5863]]}}}}, "for reference, copper's vacancy, calculated alike": {"migration barrier, eV": {"r²SCAN": 0.81, "PBEsol": 0.82, "RPBE": 0.69}, "activation energy, with its formation, eV": {"r²SCAN": 1.96, "PBEsol": 2.07, "RPBE": 1.68}}, "doubts": ["Some of these results are doubtful; see the notes after them."], "notes_on_the_results": {"doubts": ["The potential's search left paths untried or unsettled that might be lower."]}, "run_times": ["r²SCAN relaxation of the crystal, and its stresses in each functional, in our DFT code (6 atoms): 77 s on 16 vCPUs (AMD EPYC).", "r²SCAN relaxation in our DFT code (96 atoms): 20 s on 16 vCPUs (AMD EPYC).", "r²SCAN single point, with a search for lower electronic states, in our DFT code (96 atoms): 628 s on 16 vCPUs (AMD EPYC).", "PBEsol single point, with a search for lower electronic states, in our DFT code (96 atoms): 270 s on 16 vCPUs (AMD EPYC).", "RPBE single point, with a search for lower electronic states, in our DFT code (96 atoms): 248 s on 16 vCPUs (AMD EPYC).", "r²SCAN vibrations in our DFT code, 5 runs (95 to 96 atoms): 15 to 864 s each on one H200.", "search for forms and paths on a learned potential (95 atoms): 4,070 s on 16 vCPUs (AMD EPYC).", "r²SCAN single points on proposed structures in our DFT code, 5 runs (95 atoms): 242 to 435 s each on 16 vCPUs (AMD EPYC).", "r²SCAN relaxation in our DFT code, 6 runs (95 atoms): 10 to 15 s each on one H200.", "r²SCAN climbing-image elastic band in our DFT code, 7 runs (95 atoms): 25 to 41 s each on one H200.", "r²SCAN relaxation in our DFT code (95 atoms): 12 s on one H100.", "r²SCAN single point, with a search for lower electronic states, in our DFT code, 14 runs (95 atoms): 21 to 29 s each on one H200.", "PBEsol single point, with a search for lower electronic states, in our DFT code, 14 runs (95 atoms): 14 to 23 s each on one H200.", "RPBE single point, with a search for lower electronic states, in our DFT code, 13 runs (95 atoms): 15 to 28 s each on one H200.", "RPBE single point, with a search for lower electronic states, in our DFT code (95 atoms): 15 s on one H100."]}